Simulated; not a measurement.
{"material": "amorphous Si₅₁Al₃₄Y₁₅ oxide", "family": "silicate, aluminate and oxynitride glasses", "design": {"Al": 34, "Mg": 0, "Sr": 0, "La": 0, "Y": 15, "Sc": 0, "Ta": 0, "Ti": 0, "nitrogen": 0}, "nominal_atomic_percent": {"Si": 18.51, "Al": 12.34, "Y": 5.45, "O": 63.7}, "method": "One small cell of this glass, which a learned potential quenched from the melt. r²SCAN in the DFT code relaxed the atoms without spin, in a cell whose volume the potential had set, and HSE06 was run on the result. A gap lies between a cell's highest filled and lowest empty levels at Γ, so tail and defect states count. The formation energy is from the elements' crystals and O₂ and N₂ molecules, with no correction. The quench is many orders of magnitude faster than any real melt's, and the glass has no hydrogen or pores, so a deposited film may be denser or lighter. This composition may crystallise or unmix when it is really melted.", "check_against_measurements": "None of these values has been checked against measurements.", "atoms_in_the_cell": {"Al": 10, "O": 51, "Si": 15, "Y": 4}, "shows_crystalline_order": false, "formation_energy_ev_per_atom": -3.111, "r2scan_gap_ev": 4.758, "hse06_gap_ev": 5.88, "relaxation": {"converged": true, "steps": 7, "energy_change_ev": -0.091, "largest_force_left_ev_per_angstrom": 0.017}, "structure_from_the_learned_potential": {"cubic_cell_side_angstrom": 10.318, "positions_angstrom": {"Al": [[4.929, 7.112, 7.578], [6.656, 6.431, 3.258], [9.09, 7.958, 9.365], [9.566, 3.586, 3.268], [3.456, 8.921, 5.534], [2.943, 0.249, 2.838], [8.708, 0.472, 0.108], [6.386, 8.596, 5.111], [6.155, 9.4, 9.221], [2.27, 7.501, 2.936]], "O": [[3.844, 0.135, 4.557], [2.846, 4.841, 5.198], [7.342, 10.017, 5.182], [0.974, 0.61, 7.461], [4.309, 1.772, 6.698], [7.68, 1.853, 10.158], [4.641, 1.973, 9.393], [6.622, 4.289, 10.06], [10.264, 1.131, 9.889], [5.513, 2.4, 4.463], [10.089, 2.34, 2.15], [8.828, 3.777, 8.802], [3.363, 6.523, 7.175], [4.993, 8.408, 6.213], [0.544, 7.117, 2.95], [6.525, 2.781, 7.881], [6.087, 5.856, 7.288], [6.21, 3.433, 2.175], [9.458, 0.827, 4.164], [2.065, 8.926, 6.522], [1.099, 2.903, 8.505], [6.064, 6.055, 1.601], [7.9, 9.337, 9.709], [8.398, 6.779, 3.119], [8.283, 6.956, 8.243], [2.83, 2.359, 4.539], [0.896, 6.285, 6.1], [3.194, 8.887, 2.399], [5.893, 7.993, 3.496], [2.36, 4.149, 2.707], [2.511, 0.659, 9.629], [0.142, 8.637, 8.496], [3.094, 6.475, 1.767], [5.31, 7.849, 9.157], [9.104, 10.27, 1.708], [8.87, 1.51, 6.567], [1.607, 4.783, 0.294], [3.641, 1.297, 1.636], [4.2, 4.386, 0.767], [7.513, 7.386, 5.734], [2.842, 7.41, 4.641], [9.46, 7.154, 0.57], [9.799, 9.309, 5.993], [8.677, 5.263, 6.256], [1.242, 0.244, 2.891], [5.006, 9.964, 0.205], [6.136, 5.065, 4.184], [9.648, 4.87, 2.012], [5.941, 0.172, 7.928], [0.504, 3.716, 4.543], [8.057, 3.298, 4.036]], "Si": [[7.389, 3.141, 9.216], [8.776, 0.316, 5.522], [0.683, 9.365, 7.183], [4.211, 1.712, 5.102], [9.605, 6.514, 2.016], [1.214, 1.325, 8.873], [6.487, 3.538, 3.789], [2.473, 6.266, 5.893], [2.125, 3.78, 4.243], [10.071, 0.762, 2.689], [5.358, 1.658, 7.95], [5.77, 4.513, 1.068], [2.786, 4.916, 1.331], [3.935, 0.924, 0.1], [7.595, 6.248, 6.989]], "Y": [[9.607, 7.118, 5.079], [10.297, 3.502, 0.123], [4.816, 7.931, 1.248], [9.77, 3.403, 6.806]]}}, "structure_relaxed_by_dft": {"cubic_cell_side_angstrom": 10.318, "positions_angstrom": {"Al": [[4.918, 7.083, 7.577], [6.673, 6.428, 3.302], [9.077, 7.932, 9.351], [9.568, 3.548, 3.262], [3.429, 8.908, 5.547], [2.939, 0.261, 2.843], [8.718, 0.467, 0.087], [6.371, 8.616, 5.106], [6.15, 9.384, 9.217], [2.267, 7.503, 2.935]], "O": [[3.849, 0.127, 4.561], [2.87, 4.826, 5.178], [7.297, 10.055, 5.228], [0.958, 0.653, 7.472], [4.302, 1.754, 6.717], [7.692, 1.855, 10.148], [4.658, 1.968, 9.416], [6.665, 4.298, 10.072], [10.273, 1.163, 9.897], [5.519, 2.396, 4.479], [10.097, 2.315, 2.13], [8.83, 3.782, 8.778], [3.336, 6.529, 7.17], [4.977, 8.408, 6.214], [0.55, 7.099, 2.949], [6.52, 2.795, 7.885], [6.07, 5.836, 7.252], [6.192, 3.433, 2.183], [9.406, 0.813, 4.128], [2.025, 8.949, 6.517], [1.136, 2.929, 8.544], [6.091, 6.054, 1.626], [7.898, 9.32, 9.704], [8.413, 6.783, 3.138], [8.27, 6.97, 8.188], [2.835, 2.338, 4.528], [0.886, 6.208, 6.11], [3.199, 8.892, 2.411], [5.89, 7.999, 3.482], [2.394, 4.123, 2.675], [2.514, 0.672, 9.643], [0.131, 8.661, 8.513], [3.127, 6.475, 1.797], [5.323, 7.827, 9.141], [9.137, 10.22, 1.672], [8.87, 1.581, 6.536], [1.616, 4.839, 0.298], [3.64, 1.297, 1.643], [4.219, 4.427, 0.719], [7.488, 7.372, 5.684], [2.815, 7.406, 4.651], [9.444, 7.118, 0.567], [9.753, 9.348, 6.025], [8.665, 5.263, 6.231], [1.238, 0.219, 2.916], [4.991, 9.942, 0.211], [6.145, 5.058, 4.21], [9.643, 4.856, 2.027], [5.954, 0.184, 7.949], [0.526, 3.687, 4.522], [8.056, 3.283, 4.024]], "Si": [[7.399, 3.14, 9.21], [8.744, 0.362, 5.523], [0.652, 9.411, 7.198], [4.215, 1.705, 5.114], [9.598, 6.501, 2.024], [1.224, 1.347, 8.892], [6.485, 3.539, 3.791], [2.46, 6.232, 5.888], [2.139, 3.77, 4.214], [10.066, 0.741, 2.668], [5.364, 1.665, 7.965], [5.79, 4.523, 1.069], [2.806, 4.928, 1.316], [3.94, 0.917, 0.11], [7.572, 6.237, 6.943]], "Y": [[9.617, 7.14, 5.097], [10.298, 3.521, 0.126], [4.834, 7.928, 1.291], [9.839, 3.447, 6.822]]}}, "run_times": ["a learned potential's quench at 7 K/ps in LAMMPS, 4 melts to a run, 4 runs (397 to 402 atoms): 3,735 to 4,074 s each on 4 vCPUs (AMD EPYC).", "a learned potential's quench of 6 small cells in LAMMPS (80 atoms): 255 s on 4 vCPUs (AMD EPYC).", "r²SCAN relaxation, 6 runs (77 to 80 atoms): 42 to 76 s each on 16 vCPUs (AMD EPYC, Intel Xeon).", "r²SCAN single point, 6 runs (77 to 80 atoms): 9 to 19 s each on 16 vCPUs (AMD EPYC, Intel Xeon).", "HSE06 single point, 6 runs (77 to 80 atoms): 11 to 30 s each on 16 vCPUs (AMD EPYC, Intel Xeon)."]}